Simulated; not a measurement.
{"material": "I-42d AgGaTe₂(101) on P-3m1 SbTe(0001)", "family": "junctions of semiconductors and insulators", "design": {"substrate": "SbTe", "film": "AgGaTe2", "fit": 1}, "method": "Our DFT code. r²SCAN+rVV10 with PAW at 480 eV and a dipole correction, on two stoichiometric slabs that meet at one interface, in vacuum. A metal's slab is about 12 Å thick, and another's about 18 to 22 Å, or less in the densest crystals. The learned potential PET-MAD, with D3, thins the strained film, relaxes each slab's far face, and searches the placings of a few stored endings. It moves a magnetic metal, and some other magnets, only as a whole, and those thin as a usual metal does. For up to three pairs of endings, DFT then relaxes up to 6 Å on each side of the interface, with the rest of the film rigid, and the same atoms of each slab alone. The values are those of the pair with the highest work of separation less the cost of its two cuts, which is the potential's less what the bare slabs gain in DFT. Band edges are the unstrained bulk crystals' in HSE06, plus spin–orbit shifts from r²SCAN in VASP where an element is as heavy as Cu (in a magnet, only with Se, Br, Te or I). They are lined up by the atoms' potentials in each slab's middle, and followed to the interface along any field there. Where a metal's carriers enter r²SCAN's own bands, they are read just behind the relaxed atoms. The crystals were relaxed once beforehand in VASP's r²SCAN+rVV10, and PET-MAD ranked their faces.", "check_against_measurements": {"summary": "The valence offsets were compared with published measurements on 103 pairs, whatever face was measured, and the conduction offsets on 40, many of them derived from measured gaps. They were 0.91 and 0.93 eV off (root mean square). Half of the valence offsets were within 0.38 eV, but 19 missed by over 1 eV, and the worst by 3.9 eV. Sorted afterwards, those with a face that is said to be made neutral by a partly filled plane, or with a warning of a field, did no better than predicting no change, and those with a gap of over 6 eV were about 1.2 eV off. The work and the dipole are unchecked. About a fifth of the library was added after this comparison: most of its magnets, ordered alloys and semimetals, every crystal of over 24 atoms, and those with Pr, Nd or a noble gas.", "properties": {"valence offset": {"bar": "missed, with a mean error in a change of 0.92 eV, against a bar of 0.35 and 1.76 for predicting no change", "least_change_taken_as_resolved": "0.95 eV"}, "conduction offset": {"bar": "missed, with a mean error in a change of 0.70 eV, against a bar of 0.35 and 1.42 for predicting no change", "least_change_taken_as_resolved": "0.95 eV"}}}, "known_limit": "Our DFT code often warns that a k-mesh, which is shifted off Γ, lacks the crystal's symmetry. For 107 bulk crystals with that warning, the HSE06 gaps were within 0.1 eV of VASP's. Its effect on the slabs is untested.", "no_result": "The band edges of bulk SbTe couldn't be calculated, so no DFT was run on the interface. The electrons did not reach self-consistency.", "run_times": ["r²SCAN+rVV10 potentials and edges of a bulk crystal in our DFT code, 2 runs (8 to 12 atoms): 6 to 8 s each on 16 vCPUs (AMD EPYC).", "HSE06 band edges of a bulk crystal in our DFT code, 2 runs (8 to 12 atoms): 13 to 38 s each on 16 vCPUs (AMD EPYC).", "structure search with the learned potential PET-MAD and D3 (192 atoms): 296 s on 16 vCPUs (AMD EPYC)."]}